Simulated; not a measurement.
{"formula": "Ti2NbP", "space_group": "Cmcm", "property": "Bader charges", "method": {"name": "r²SCAN, with Bader's analysis of the density", "program": "our DFT code", "known_error": "In our tests on over 100 crystals, our DFT code's and VASP's mean charges of an element differed by 0.01 e in the median, and by about 0.3 e at most, in perchlorates, where our DFT code's match a calculation with all the electrons."}, "notes": ["A Bader charge is not an oxidation state: in a salt it's usually smaller, and in an alloy it also counts how the atoms share the space.", "Our own script averages the atoms' charges, and gives any maximum of the density on a bond between two like atoms of a non-metal or metalloid to those atoms.", "Electrons between the atoms, as in an electride, count as an atom's unless the density has a maximum there."], "values": {"mean_charges_e": {"Ti": 0.94, "Nb": 0.15, "P": -2.03}, "mean_basin_volumes_Å3": {"Ti": 11.7, "Nb": 19.1, "P": 19.7}}, "structure": {"cell": {"a": 3.434, "b": 9.461, "c": 7.663}, "sites": [["Ti", "8f", 0, 0.1396, 0.0468], ["Nb", "4c", 0, 0.4471, 0.25], ["P", "4c", 0, 0.7352, 0.25]], "relaxed_in": "r²SCAN", "starting_structure": "a guess, made by putting other elements into another crystal's structure, and relaxing or resizing it with learned potentials"}, "ground_state": {"method": "r²SCAN", "program": "our DFT code", "energy_above_hull_meV_per_atom": 0, "magnetic_order": "none"}, "run_times": {"this_property": ["Our DFT code, r²SCAN single point with Bader charges (8 atoms, 800 k-points): 31 s on 4 vCPUs (AMD EPYC)."]}}